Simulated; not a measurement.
{"property": "how strain changes a point defect's energies", "host": "germanium", "formula": "Ge", "defect": "a vacancy of Ge paired with an interstitial F", "symbol": "v_Ge–F_i", "method": "Plane-wave PAW DFT, in a supercell of 256 sites with one k-point away from Γ, Gaussian smearing of 0.01 eV and no symmetry, at 0 K and without vibrations, dispersion or spin–orbit coupling. Each charge starts from its own lowest site, structure and spin, which a search of many sites, rebonded shapes and random moves had found in r²SCAN and HSE06, without strain and with an older build. Other low shapes or spins were tried again here, and any that came lower was taken. HSE06 relaxed the atoms to 0.005 eV/Å without strain, and to 0.01 at each strain of the series. DD-r²SCAN and r²SCAN each moved the atoms again, without strain. Each method has its own lattice and elastic constants, and its cutoff's middle is 510 eV in HSE06, 570 eV in DD-r²SCAN and 570 eV in r²SCAN. DD-r²SCAN is a dielectric-dependent global hybrid on r²SCAN, whose 5.8% of exact exchange is the inverse of r²SCAN's optical permittivity. Each relaxed cell was searched for lower electronic states, with an open shell's net spin held. A strained one starts from the unstrained structure and magnetic order, so another form may come lower under strain. Dipoles come from the stress less the perfect supercell's, averaged over the defect's own symmetry. Charged formation energies have Kumagai and Oba's correction, with r²SCAN's static permittivity and its slope in the strain. Their dipoles take the band edge's own slope, in place of the program's estimated offset.", "known_error": "Against measurements, and as a share of their mean size, HSE06 missed the volumes of 12 dopants in Si, Ge, GaAs and diamond by 20% on average, the pressure shifts of 16 levels in Si, Ge, GaAs and InP by 19%, and the traceless dipoles of 6 defects in Si and diamond by 26%, with every clear sign right. Most of those levels' shifts are largely the band's own. No other host was checked, and so no oxide or nitride.", "definitions": "Strain and stress are positive in tension. The conventional cell's a lies along x and its b in the plane of x and y, and tensors are listed as xx, yy, zz, yz, xz and xy. The elastic dipole is minus the formation energy's slope in the strain, with the atoms' chemical potentials fixed. The relaxation volume is that energy's slope in the pressure, where 1 Å³ is 6.24 meV/GPa. It's the crystal's change of volume at a fixed number of sites. An atom's listed neighbours are only its nearest, and may leave out bonds that are over about a tenth longer. So these volumes and the series leave out the new site that a vacancy's atom may take elsewhere, which its formation volume and enthalpy would include. A charged defect's values depend on where its electrons go, and have the Fermi level tied to the valence band's top unless they name the conduction band. Where a strain splits either edge, dipoles and slopes take its mean, while the series takes the highest valence state and the lowest conduction one. Germanium's gap and conduction edge are taken at L, as in the real crystal, though a method can put Γ lower. Under biaxial strain the crystal is a film on the named plane with a free face, and under uniaxial stress a bar along the named direction with free sides, both by linear elasticity. Slopes are for the printed orientation under each equivalent plane or direction. The series takes at each sign the one that lowers the energy most, as if the defect could turn. Each charge is oriented and turned by itself, so the difference of two charges' printed slopes needn't be a level's.", "notes": ["In this host relaxation volumes, and the slopes that follow from them, depend on the supercell's size. In r²SCAN a larger supercell changed 9 of 13 tested states' relaxation volumes in this host by 12 to 36%.", "At the charge -1: Another spin lay close in the search, so the spin is uncertain.", "By the search it can also take the charge -3 and -2, at which it wasn't strained.", "At a biaxial strain of -2% in HSE06, the charge +1 may have changed its form, as an atom moved 0.49 Å.", "At a biaxial strain of -2% in HSE06, the charge -1 may have changed its form, as an atom moved 0.38 Å.", "At a biaxial strain of -1% in HSE06, the charge -1 may have changed its form, as an atom moved 0.31 Å.", "At a biaxial strain of +2% in HSE06, the charge -1 may have changed its form, as an atom moved 0.34 Å."], "host_crystal": {"space_group": "Fd-3m", "a_b_c_Å": {"HSE06": [5.686, 5.686, 5.686], "DD-r²SCAN": [5.667, 5.667, 5.667], "r²SCAN": [5.676, 5.676, 5.676]}, "volume_per_atom_Å3": {"HSE06": 22.98, "DD-r²SCAN": 22.75, "r²SCAN": 22.86}, "bulk_modulus_GPa": {"HSE06": 72, "DD-r²SCAN": 74, "r²SCAN": 72}, "elastic_constants_in_HSE06_GPa": {"C11": 128, "C12": 44, "C44": 68}, "band_gap_eV": {"HSE06": 0.74, "DD-r²SCAN": 0.67, "r²SCAN": 0.43}, "gap_under_pressure_meV_per_GPa": {"HSE06": 51.2, "DD-r²SCAN": 48.4, "r²SCAN": 46.5}, "dipole_to_add_per_unit_charge_for_the_conduction_band_in_HSE06_eV": [3.7, 3.7, 3.7, 0.0, 0.0, 0.0]}, "states": [{"charge": 1, "net_spin_μB": 0, "structure_in_HSE06": {"point_group_within_0.04_Å": "m", "in_words": "One F lies between the sites, with 1 Ge at 1.82 Å. A site of Ge, which in the perfect crystal has 4 neighbours at a mean 2.46 Å, is empty, with 2 Ge at 2.20 to 2.21 Å and 2 Ge at 2.72 Å from its middle. The host's other largest moves are Ge by 0.34 Å and Ge by 0.34 Å.", "nearest_atoms_Å": ["F 0.16 0.51 -0.16", "Ge 1.36 1.16 -1.36", "Ge 0.99 -1.95 1.37", "Ge -1.37 -1.95 -0.99", "Ge -1.73 1.06 1.73"]}, "Bader_charges_and_volumes_in_HSE06": "F -0.82 e and 15.4 Å³", "elastic_dipole_eV": {"HSE06": [-3.6, 4.5, -3.6, -2.7, -4.7, 2.7], "DD-r²SCAN": [-3.1, 3.9, -3.1, -3.1, -4.5, 3.1], "r²SCAN": [-2.4, 3.3, -2.4, -3.4, -4.4, 3.4]}, "relaxation_volume_Å3": {"HSE06": -2.0, "DD-r²SCAN": -1.7, "r²SCAN": -1.2}, "relaxation_volume_with_the_Fermi_level_at_the_conduction_band_Å3": {"HSE06": 6.2, "DD-r²SCAN": 6.0, "r²SCAN": 6.3}, "slopes_of_the_formation_energy": {"meV_per_%_of_biaxial_strain": {"(0 0 1), (1 0 0)": {"HSE06": -34, "DD-r²SCAN": -29, "r²SCAN": -25}, "(0 1 0)": {"HSE06": 103, "DD-r²SCAN": 89, "r²SCAN": 72}}, "meV_per_%_of_strain_under_uniaxial_stress": {"[1 1 0], [0 1 -1]": {"HSE06": -44, "DD-r²SCAN": -46, "r²SCAN": -47}, "[1 -1 0], [0 1 1]": {"HSE06": 11, "DD-r²SCAN": 17, "r²SCAN": 22}, "[1 0 -1]": {"HSE06": 2, "DD-r²SCAN": -2, "r²SCAN": -10}, "[1 0 1]": {"HSE06": 99, "DD-r²SCAN": 89, "r²SCAN": 80}}}}, {"charge": 0, "net_spin_μB": 1, "structure_in_HSE06": {"point_group_within_0.04_Å": "m", "in_words": "One F has 1 Ge at 1.79 Å, and lies 1.08 Å from a site of Ge, which in the perfect crystal has 4 neighbours at a mean 2.46 Å. The host's other largest moves are Ge by 0.42 Å, Ge by 0.41 Å and Ge by 0.38 Å. The largest moments, in μB, are 0.42 on Ge.", "nearest_atoms_Å": ["F 0.00 0.00 0.00", "Ge -1.09 0.90 1.10", "Ge 1.97 0.59 -1.96", "Ge 1.70 -2.22 0.57", "Ge -0.56 -2.22 -1.70"]}, "Bader_charges_and_volumes_in_HSE06": "F -0.81 e and 15.0 Å³", "elastic_dipole_eV": {"HSE06": [-4.2, 3.1, -4.2, 2.4, -8.6, -2.4], "DD-r²SCAN": [-3.8, 3.1, -3.8, 2.5, -8.2, -2.5], "r²SCAN": [-3.4, 2.7, -3.4, 2.6, -7.8, -2.6]}, "relaxation_volume_Å3": {"HSE06": -3.9, "DD-r²SCAN": -3.4, "r²SCAN": -3.1}, "slopes_of_the_formation_energy": {"meV_per_%_of_biaxial_strain": {"(0 0 1), (1 0 0)": {"HSE06": -18, "DD-r²SCAN": -19, "r²SCAN": -16}, "(0 1 0)": {"HSE06": 105, "DD-r²SCAN": 98, "r²SCAN": 87}}, "meV_per_%_of_strain_under_uniaxial_stress": {"[1 1 0], [0 1 -1]": {"HSE06": 16, "DD-r²SCAN": 16, "r²SCAN": 18}, "[1 -1 0], [0 1 1]": {"HSE06": -34, "DD-r²SCAN": -35, "r²SCAN": -34}, "[1 0 -1]": {"HSE06": -37, "DD-r²SCAN": -36, "r²SCAN": -37}, "[1 0 1]": {"HSE06": 139, "DD-r²SCAN": 132, "r²SCAN": 123}}}}, {"charge": -1, "net_spin_μB": 2, "structure_in_HSE06": {"point_group_within_0.04_Å": "m", "in_words": "One F lies between the sites, with 1 Ge at 1.78 Å. A site of Ge, which in the perfect crystal has 4 neighbours at a mean 2.46 Å, is empty, with 3 Ge at 2.18 to 2.23 Å and 1 Ge at 2.88 Å from its middle. The host's other largest moves are Ge by 0.42 Å, Ge by 0.31 Å and Ge by 0.30 Å. The largest moments, in μB, are 0.30 on Ge, 0.26 on Ge and 0.25 on Ge.", "nearest_atoms_Å": ["F -0.31 0.30 0.35", "Ge -1.35 1.36 1.33", "Ge 1.60 0.85 -1.66", "Ge -0.85 -1.60 -1.67", "Ge 1.64 -1.63 0.85"]}, "Bader_charges_and_volumes_in_HSE06": "F -0.81 e and 14.8 Å³", "elastic_dipole_eV": {"HSE06": [-1.0, -1.0, -0.4, 3.8, -3.8, -3.9], "DD-r²SCAN": [-1.8, -1.8, 0.9, 3.2, -3.2, -3.9], "r²SCAN": [-1.5, -1.5, 0.4, 3.4, -3.4, -3.9]}, "relaxation_volume_Å3": {"HSE06": -1.8, "DD-r²SCAN": -1.9, "r²SCAN": -2.0}, "relaxation_volume_with_the_Fermi_level_at_the_conduction_band_Å3": {"HSE06": -10.0, "DD-r²SCAN": -9.6, "r²SCAN": -9.4}, "slopes_of_the_formation_energy": {"meV_per_%_of_biaxial_strain": {"(0 0 1)": {"HSE06": 18, "DD-r²SCAN": 42, "r²SCAN": 33}, "(0 1 0), (1 0 0)": {"HSE06": 7, "DD-r²SCAN": -4, "r²SCAN": 1}}, "meV_per_%_of_strain_under_uniaxial_stress": {"[1 1 0]": {"HSE06": 49, "DD-r²SCAN": 60, "r²SCAN": 55}, "[1 -1 0]": {"HSE06": -31, "DD-r²SCAN": -19, "r²SCAN": -23}, "[1 0 -1], [0 1 1]": {"HSE06": -35, "DD-r²SCAN": -35, "r²SCAN": -34}, "[1 0 1], [0 1 -1]": {"HSE06": 42, "DD-r²SCAN": 31, "r²SCAN": 35}}}}], "levels": [{"transition": "(+1/0)", "notes": ["In r²SCAN it lies outside the gap."], "above_the_valence_band_eV": {"HSE06": 0.11, "DD-r²SCAN": 0.04, "r²SCAN": -0.03}, "growth_of_its_distance_from_the_valence_band_meV_per_GPa": {"HSE06": -11, "DD-r²SCAN": -10, "r²SCAN": -12}, "growth_of_its_distance_from_the_conduction_band_meV_per_GPa": {"HSE06": 63, "DD-r²SCAN": 59, "r²SCAN": 58}}, {"transition": "(0/-1)", "above_the_valence_band_eV": {"HSE06": 0.3, "DD-r²SCAN": 0.24, "r²SCAN": 0.14}, "growth_of_its_distance_from_the_valence_band_meV_per_GPa": {"HSE06": 13, "DD-r²SCAN": 9, "r²SCAN": 7}, "growth_of_its_distance_from_the_conduction_band_meV_per_GPa": {"HSE06": 38, "DD-r²SCAN": 39, "r²SCAN": 39}}], "agreement_of_the_methods": "Each of the defect's volumes and slopes has 3 methods. Of the 26 that aren't close to zero, they differ on the sign of 1 (the uniaxial slope for the charge +1 on [1 0 -1]), and their range is a median 16% of the largest size. They differ on the order of the charges' volumes.", "series_in_HSE06": {"hydrostatic_pressure": {"volume_change_%": [-1.5, 0.0, 1.5], "pressure_GPa": [1.12, 0.0, -1.04], "band_gap_eV": [0.796, 0.74, 0.686], "charge_+1": {"change_in_formation_energy_meV": [-22, 0, 4], "the_same_at_the_conduction_band_meV": [34, 0, -50], "mean_distance_from_F_to_its_1_nearest_Ge_Å": [1.827, 1.818, 1.811], "mean_distance_from_an_empty_site_of_Ge_to_its_neighbours_Å": [2.42, 2.462, 2.507]}, "charge_0": {"change_in_formation_energy_meV": [-34, 0, 18], "mean_distance_from_F_to_its_1_nearest_Ge_Å": [1.79, 1.789, 1.788]}, "charge_-1": {"change_in_formation_energy_meV": [-20, 0, 6], "mean_distance_from_F_to_its_1_nearest_Ge_Å": [1.778, 1.779, 1.778], "mean_distance_from_an_empty_site_of_Ge_to_its_neighbours_Å": [2.34, 2.37, 2.402]}, "(+1/0)_above_the_valence_band_eV": [0.101, 0.113, 0.127], "(0/-1)_above_the_valence_band_eV": [0.313, 0.299, 0.287]}, "biaxial_strain_on_(0 0 1)_unless_another_is_named": {"strain_%": [-2.0, -1.0, 0.0, 1.0, 2.0], "stress_GPa": [-3.05, -1.47, 0.0, 1.36, 2.62], "volume_change_per_unit_strain": 1.3, "band_gap_eV": [0.714, 0.735, 0.74, 0.598, 0.45], "rise_of_the_valence_top_beyond_its_mean_slope_meV": [102, 49, 0, 90, 178], "what_spin–orbit_coupling_would_add_to_that_rise_meV": [1, 1, 0, -35, -53], "charge_+1": {"plane": ["(0 1 0)", "(0 1 0)", null, "(0 0 1)", "(0 0 1)"], "change_in_formation_energy_meV": [-252, -90, 0, 44, 60], "the_same_at_the_conduction_band_meV": [-278, -95, 0, -98, -230], "mean_distance_from_F_to_its_1_nearest_Ge_Å": [2.039, 1.843, 1.818, 1.816, 1.812], "mean_distance_from_an_empty_site_of_Ge_to_its_neighbours_Å": [2.353, 2.414, 2.462, 2.493, 2.525]}, "charge_0": {"plane": ["(0 1 0)", "(0 1 0)", null, "(0 0 1)", "(0 0 1)"], "change_in_formation_energy_meV": [-303, -130, 0, -33, -92], "mean_distance_from_F_to_its_1_nearest_Ge_Å": [1.793, 1.791, 1.789, 1.789, 1.789]}, "charge_-1": {"plane": ["(0 0 1)", "(0 0 1)", null, "(0 1 0)", "(0 1 0)"], "change_in_formation_energy_meV": [-264, -108, 0, -113, -255], "mean_distance_from_F_to_its_1_nearest_Ge_Å": [1.788, 1.784, 1.779, 1.782, 1.784], "mean_distance_from_an_empty_site_of_Ge_to_its_neighbours_Å": [2.328, 2.349, 2.37, 2.403, 2.434]}, "(+1/0)_above_the_valence_band_eV": [0.062, 0.074, 0.113, 0.036, -0.039], "notes": ["At +2%, (+1/0) lies in the valence band, so the charge +1 isn't stable in the gap there, though the supercell holds it."], "(0/-1)_above_the_valence_band_eV": [0.338, 0.32, 0.299, 0.219, 0.136]}, "uniaxial_stress_along_[1 1 0]_unless_another_is_named": {"strain_%": [-1.0, 0.0, 1.0], "stress_GPa": [-1.42, 0.0, 1.35], "volume_change_per_unit_strain": 0.64, "band_gap_eV": [0.639, 0.74, 0.615], "rise_of_the_valence_top_beyond_its_mean_slope_meV": [68, 0, 43], "what_spin–orbit_coupling_would_add_to_that_rise_meV": [-26, 0, -11], "charge_+1": {"direction": ["[1 0 1]", null, "[1 1 0]"], "change_in_formation_energy_meV": [-48, 0, -7], "the_same_at_the_conduction_band_meV": [-149, 0, -132], "mean_distance_from_F_to_its_1_nearest_Ge_Å": [1.82, 1.818, 1.814], "mean_distance_from_an_empty_site_of_Ge_to_its_neighbours_Å": [2.44, 2.462, 2.476]}, "charge_0": {"direction": ["[1 0 1]", null, "[1 0 -1]"], "change_in_formation_energy_meV": [-155, 0, -42], "mean_distance_from_F_to_its_1_nearest_Ge_Å": [1.79, 1.789, 1.789]}, "charge_-1": {"direction": ["[1 1 0]", null, "[1 0 -1]"], "change_in_formation_energy_meV": [-138, 0, -87], "mean_distance_from_F_to_its_1_nearest_Ge_Å": [1.783, 1.779, 1.78], "mean_distance_from_an_empty_site_of_Ge_to_its_neighbours_Å": [2.357, 2.37, 2.381]}, "(+1/0)_above_the_valence_band_eV": [0.007, 0.113, 0.078], "(0/-1)_above_the_valence_band_eV": [0.316, 0.299, 0.254]}}, "run_times": ["HSE06 relaxation and search for lower states of the perfect supercell, in the DFT code (256 atoms): 115 s on one H200.", "HSE06 relaxation and search for lower states, in the DFT code, 3 runs (256 atoms): 149 to 221 s each on one H100.", "HSE06 relaxations and searches for lower states under strain of the perfect supercell, in the DFT code, 3 runs (256 atoms): 223 to 445 s each on one H100.", "HSE06 relaxations and searches for lower states under strain of the perfect supercell, in the DFT code, 3 runs (256 atoms): 219 to 415 s each on one H200.", "HSE06 relaxations and searches for lower states under strain, in the DFT code, 3 runs (256 atoms): 1,156 to 1,187 s each on one H100.", "r²SCAN relaxation and search for lower states of the perfect supercell, in the DFT code (256 atoms): 295 s on 32 vCPUs (AMD EPYC).", "r²SCAN relaxation, in the DFT code, 5 runs (256 atoms): 438 to 777 s each on 32 vCPUs (AMD EPYC, AMD EPYC 9755, Intel Xeon).", "HSE06 relaxation, in the DFT code, 2 runs (256 atoms): 46 to 63 s each on one H100.", "DD-r²SCAN relaxation and search for lower states of the perfect supercell, in the DFT code (256 atoms): 132 s on one H200.", "DD-r²SCAN relaxation and search for lower states, in the DFT code, 3 runs (256 atoms): 176 to 274 s each on one H100.", "r²SCAN relaxation and search for lower states, in the DFT code, 3 runs (256 atoms): 1,423 to 2,653 s each on 32 vCPUs (AMD EPYC, Intel Xeon)."]}